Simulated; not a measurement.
{"formula": "Sc2Mo4Si5", "space_group": "Ibam", "property": "plasma frequency and Fermi velocity", "method": {"name": "r²SCAN", "program": "The DFT code and BoltzTraP2 26.3.1", "known_error": "In our tests on 28 metals, its plasma frequencies missed the measured ones by 13% in the median and were mostly too high, most of all in the magnets Fe and FeSn, at 1.7 and 2.6 times the measured."}, "notes": ["BoltzTraP2 interpolated the bands from 112 irreducible k-points. The sums over the Fermi surface are at 300 K, without spin–orbit coupling. The plasma frequency is Drude's, unscreened. All electrons are taken to have one mean free path λ, which isn't calculated. Correlations that make electrons heavier are left out."], "structure": {"cell": {"a": 7.825, "b": 16.678, "c": 5.116}, "sites": [["Sc", "8j", 0.1201, 0.1422, 0], ["Mo", "8g", 0, 0.3092, 0.25], ["Mo", "8j", 0.2468, 0.4381, 0], ["Si", "4a", 0, 0, 0.25], ["Si", "8j", 0.0786, 0.5623, 0], ["Si", "8j", 0.2044, 0.7897, 0]], "relaxed_in": "r²SCAN", "starting_structure": "a guess, made by putting other elements into another crystal's structure, and relaxing or resizing it with learned potentials"}, "values": {"plasma_frequency_eV": 2.29, "rms_fermi_velocity_1e5_m_per_s": 2.66, "resistivity_times_mean_free_path_1e-16_ohm_m2": 27.6, "lowest_plasma_frequency_eV": 1.51, "highest_plasma_frequency_eV": 3.17, "resistivity_times_mean_free_path_along_best_axis_1e-16_ohm_m2": 16.2, "resistivity_times_mean_free_path_along_worst_axis_1e-16_ohm_m2": 51.3}, "ground_state": {"method": "r²SCAN", "program": "dft", "energy_above_hull_meV_per_atom": 33, "magnetic_order": "none"}, "notes_on_the_results": {"notes": ["The plasma frequency is 3.17 eV along c, 1.84 along a and 1.51 along b, with a root mean square of 2.29. On their own k-mesh, these sums have 0.43 states per eV and atom at the Fermi level.", "The resistivity times λ is 16.2 × 10⁻¹⁶ Ω m² along c, 36.9 along a and 51.3 along b, with a harmonic mean of 27.6."]}, "run_times": {"this_property": ["r²SCAN single point with band energies, 3 runs (22 atoms, 135 k-points): from 19 s (bands at 48 k-points) to 76 s (bands at 320 k-points) on 16 vCPUs (Intel Xeon), summing to 2.0 min.", "BoltzTraP2, band interpolation and Boltzmann transport, 2 runs (22 atoms, 10 bands): 2 s (48 irreducible k-points) and 2 s (112 irreducible k-points) on 4 vCPUs (AMD EPYC).", "Together these used 32 vCPU-minutes."]}}